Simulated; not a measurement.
{"material": "Fm-3m GdSb(100) on Fm-3m PbTe(100)", "family": "metals on semiconductors and insulators", "design": {"substrate": "PbTe", "film": "GdSb", "fit": 1}, "method": "One abrupt interface between two stoichiometric slabs in vacuum, at 0 K, with the film strained to the substrate. Indices are on the axes of each space group's standard setting. Each crystal was relaxed beforehand in r²SCAN+rVV10 in VASP. The learned potential PET-MAD ranked its faces and endings, and with D3 chose the arrangement, and but for magnetic metals and some other magnets set the film's thinning and inner displacements and each slab's far face, which DFT holds as they are. r²SCAN+rVV10 in our DFT code (PAW, 480 eV, dipole correction) relaxed up to 6 Å on each side of the interface, and the same atoms of each slab alone, for up to three pairs of endings. The values are those of the pair with the highest work of separation less the cost of its two cuts, which is the potential's less what the bare slabs gain in DFT. Band edges are those of the unstrained bulk crystals in HSE06, plus any spin–orbit shift, lined up by the atoms' potentials in each slab's middle, and followed to the interface along any field there. The spin–orbit shifts of PbTe are HSE06's own, on that build. They're how far the whole zone's edges move, against the mean potential, when the coupling is turned on.", "check_against_measurements": {"summary": "The barriers were compared with published measurements on 249 pairs, whatever face was measured and with a pair's two barriers related by its measured gap, and were 0.45 eV off for electrons and 0.53 for holes (root mean square), with the largest misses on wide gaps. Their differences between two substrates under one metal beat predicting none, though for electrons only narrowly without the gaps of over 5 eV, but those between two metals on one substrate didn't: they were 0.44 eV off against 0.38, though 70% of those measured at 0.2 eV or more had the right sign. The works were compared with those of 62 pairs, mostly from liquid drops on ceramics or glass and then raised by 28% (the median by which the solid metals' calculated surface energies exceed their liquids' measured surface tensions), and were 0.76 J/m² too high on average, most of all on nitrides, SiC and diamond, and their differences were worse than predicting none (1.04 against 0.54 J/m²). The dipole is unchecked. Where two metals' barriers were calculated to differ by 0.65 eV or more, the measured difference was typically a third of that, so a ranking of metals is the calculation's, and may not hold in real contacts. The 25 electron barriers that were calculated at 0.6 eV or less, with 1.5 eV or more for holes, were 0.5 eV too low on average. About a fifth of the library was added after this comparison: most of its magnets, ordered alloys and semimetals, every crystal of over 24 atoms, and those with Pr, Nd or a noble gas. Eleven electron barriers with those metals, seven of them Cr's, were then 0.77 eV off, or 0.43 without Cr on BN, which was 2.2 eV too low. Three more were stopped unfinished.", "properties": {"electron barrier": {"bar": "missed, with an error in a change of substrate of 0.63 eV, against a bar of 0.40 and 1.31 for predicting no change", "least_change_taken_as_resolved": "0.65 eV"}, "hole barrier": {"bar": "missed, with an error in a change of substrate of 0.80 eV, against a bar of 0.40 and 1.71 for predicting no change", "least_change_taken_as_resolved": "0.8 eV"}}, "failed": {"a barrier's change between two metals on one substrate": "an error of 0.44 eV, against a bar of 0.40 and 0.38 for predicting no change", "work of separation": "an error in a change of 1.04 J/m², against a bar of 0.45 and 0.54 for predicting no change"}}, "known_limit": "Against measurements of liquid metals on crystals with a gap, this method's works of separation did worse than predicting no change. They are those of ideal, clean faces, and can be many times the measured ones, above all on diamond, SiC and nitrides. Where our DFT code holds a lanthanide's 4f shell in the core, it uses pslibrary's PAW files with an added f projector. That projector was set by agreement with VASP, so a repeat in VASP isn't wholly independent. Our DFT code often warns that a k-mesh, which is shifted off Γ, lacks the crystal's symmetry. For 107 bulk crystals with that warning, the HSE06 gaps were within 0.1 eV of VASP's. Its effect on the slabs is untested.", "warnings": ["The 4f electrons of Gd are held in the core, as for a trivalent atom, by pslibrary's PAW files with an added f projector that was set by agreement with VASP.", "Nothing tests how far the two crystals would react in time, or whether this interface could be grown. Other faces, endings or oxygen contents can give very different values."], "caution": "Some of these results are doubtful; see the notes after them.", "substrate": {"formula": "PbTe", "space_group": "Fm-3m", "lattice_lengths_A": [6.508, 6.508, 6.508], "face": "(100)", "cells_in_the_ending": 1, "outer_planes_before_relaxing": "PbTe, PbTe at 3.3 Å", "on_the_relaxed_bare_face": "each element's outermost atom lies at a depth of 0.0 Å for Te and 0.2 Å for Pb", "hse06_gap_eV": 0.2, "r2scan_rvv10_gap_without_spin_orbit_coupling_eV": 1.03, "spin_orbit_coupling_included": true, "bare_ionisation_energy_eV": 4.72, "bare_electron_affinity_eV": 4.52}, "film": {"formula": "GdSb", "space_group": "Fm-3m", "lattice_lengths_A": [6.228, 6.228, 6.228], "face": "(100)", "cells_in_the_ending": 1, "outer_planes_before_relaxing": "GdSb, GdSb at 3.1 Å", "on_the_relaxed_bare_face": "each element's outermost atom lies at a depth of 0.0 Å for Sb and 0.2 Å for Gd", "note": "The lattice lengths are the unstrained crystal's, and the bare levels the strained film's.", "bare_work_function_eV": 4.12}, "fit": "1 cell of GdSb(100) on 1 of PbTe(100), with [01-1] along [011], in 21.2 Å² and 22 atoms; the film is strained by +4.5% and +4.5% in the plane and −1.4% along its normal", "values": {"electron_barrier_eV": null, "hole_barrier_eV": null, "work_of_separation_J_per_m2": 1.1, "shortest_distance_across_A": 3.09, "interface_dipole_eV": null}, "standard_errors": {"electron_barrier_eV": null, "hole_barrier_eV": null, "interface_dipole_eV": null}, "definitions": {"electron_barrier_eV": "The substrate's conduction edge less the Fermi level.", "hole_barrier_eV": "The Fermi level less the substrate's valence edge.", "work_of_separation_J_per_m2": "The energy to part the interface into two relaxed slabs, with the film still strained.", "shortest_distance_across_A": "The shortest distance between an atom of the substrate and one of the film.", "interface_dipole_eV": "How far joining raises the film's levels against the substrate's, from where a common vacuum level puts them.", "standard_errors": "Rough allowances for tied endings, a field in a slab, charge in r²SCAN's bands or a semimetal's gap on the k-mesh. They aren't statistical, and leave out the method's own error."}, "search": ["the learned potential PET-MAD, with D3's dispersion, relaxed 32 placings, and has a work of separation of 1.08 J/m² for this one", "PbTe ends, before relaxing and in one cell of its face, in PbTe, PbTe at 3.3 Å", "GdSb ends, before relaxing and in one cell of its face, in GdSb, GdSb at 3.1 Å", "the potential has no spin, and was given Y in place of Gd"], "other_endings": [], "bonding": "shortest distance across 3.09 Å (Sb–Pb, the film's atom first); contacts within 1.17 times their covalent radii and 0.7 Å of both atoms' shortest: Sb–Pb 4.7 per nm² at 3.09 Å, Gd–Te 4.7 per nm² at 3.13 Å", "structure": {"cell_A": [[4.602, 0.0, 0.0], [0.0, 4.602, 0.0], [0.0, 0.0, 46.08]], "symbols": "Pb Te Pb Te Pb Te Pb Te Pb Te Pb Te Pb Te Gd Sb Gd Sb Gd Sb Gd Sb", "substrate_atoms": 14, "positions_from_the_learned_potential_A": [[4.6, 0.01, 7.24], [2.3, 2.3, 7.09], [2.3, 2.3, 10.21], [4.6, 4.6, 10.31], [0.0, 0.0, 13.6], [2.3, 2.3, 13.6], [2.3, 2.3, 16.86], [0.0, 0.0, 16.86], [0.0, 0.0, 20.11], [2.3, 2.3, 20.11], [2.31, 2.28, 23.31], [0.01, 4.59, 23.31], [0.02, 4.55, 26.68], [2.32, 2.24, 26.68], [0.02, 4.52, 38.78], [2.32, 2.21, 38.99], [2.33, 2.22, 35.89], [0.02, 4.52, 35.82], [0.03, 4.53, 32.79], [2.32, 2.23, 32.83], [2.32, 2.23, 29.79], [0.02, 4.53, 29.75]], "relaxed_positions_A": [[4.6, 0.01, 7.24], [2.3, 2.3, 7.09], [2.3, 2.3, 10.21], [4.6, 4.6, 10.31], [0.0, 0.0, 13.6], [2.3, 2.3, 13.6], [2.3, 2.3, 16.86], [0.0, 0.0, 16.86], [0.0, 0.0, 20.11], [2.3, 2.3, 20.11], [2.31, 2.28, 23.3], [0.01, 4.58, 23.32], [0.02, 4.55, 26.67], [2.32, 2.25, 26.65], [0.02, 4.54, 38.88], [2.32, 2.23, 39.09], [2.33, 2.24, 35.99], [0.02, 4.54, 35.92], [0.02, 4.54, 32.86], [2.32, 2.24, 32.88], [2.32, 2.24, 29.78], [0.02, 4.54, 29.77]], "largest_force_eV_per_A": 0.019}, "notes_on_the_results": {"warnings": ["Spin–orbit coupling may close or invert PbTe's gap, so its edges may be out by a few tenths of an eV.", "GdSb has few states at its Fermi level, which its faces, strain or doping can therefore move, and it's calculated without spin–orbit coupling.", "The comparison with measurements had no search of the whole zone, and took every spin–orbit shift from r²SCAN, so it doesn't test how the edges of PbTe are found here."], "why_null": "Values of electron_barrier_eV, hole_barrier_eV and interface_dipole_eV that aren't known to be sound are left out."}, "run_times": ["structure search with the learned potential PET-MAD and D3 (22 atoms): 70 s on 16 vCPUs (AMD EPYC).", "r²SCAN+rVV10 potentials and edges of a bulk crystal in our DFT code (2 atoms): 8 s on 16 vCPUs (Intel Xeon).", "HSE06 band edges of a bulk crystal in our DFT code (2 atoms): 7 s on 16 vCPUs (AMD EPYC).", "r²SCAN+rVV10 relaxation of a slab in our DFT code, 2 runs (8 to 22 atoms): 34 to 167 s each on 16 vCPUs (AMD EPYC, Intel Xeon).", "r²SCAN+rVV10 single point of a slab in our DFT code, 2 runs (8 to 22 atoms): 20 to 481 s each on 16 vCPUs (AMD EPYC).", "r²SCAN+rVV10 relaxation of a slab in our DFT code (14 atoms): 24 s on 16 vCPUs (AMD EPYC).", "r²SCAN+rVV10 single point of a slab in our DFT code (14 atoms): 63 s on 16 vCPUs (AMD EPYC).", "HSE06 band edges of PbTe, at listed points and over the zone, in our DFT code (2 atoms): 8 s on 16 vCPUs (AMD EPYC).", "HSE06 band edges of PbTe over the zone, without and with spin–orbit coupling, each started from r²SCAN, in our DFT code (2 atoms): 23 s on 16 vCPUs (Intel Xeon)."]}